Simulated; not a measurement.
{"material": "Cmcm InBr(111) on I4₁/amd TiO₂(101)", "family": "junctions of semiconductors and insulators", "design": {"substrate": "TiO2 I4_1/amd", "film": "InBr", "fit": 1}, "method": "One abrupt interface between two stoichiometric slabs in vacuum, at 0 K, with the film strained to the substrate. Indices are on the axes of each space group's standard setting. Each crystal was relaxed beforehand in r²SCAN+rVV10 in VASP. The learned potential PET-MAD ranked its faces and endings, and with D3 chose the arrangement, and but for magnetic metals and some other magnets set the film's thinning and inner displacements and each slab's far face, which DFT holds as they are. r²SCAN+rVV10 in our DFT code (PAW, 480 eV, dipole correction) relaxed up to 6 Å on each side of the interface, and the same atoms of each slab alone, for up to three pairs of endings. The values are those of the pair with the highest work of separation less the cost of its two cuts, which is the potential's less what the bare slabs gain in DFT. Band edges are those of the unstrained bulk crystals in HSE06, plus any spin–orbit shift from r²SCAN in VASP, lined up by the atoms' potentials in each slab's middle, and followed to the interface along any field there.", "check_against_measurements": {"summary": "The valence offsets were compared with published measurements on 103 pairs, whatever face was measured, and the conduction offsets on 40, many of them derived from measured gaps. They were 0.91 and 0.93 eV off (root mean square). Half of the valence offsets were within 0.38 eV, but 19 missed by over 1 eV, and the worst by 3.9 eV. Sorted afterwards, those with a face that is said to be made neutral by a partly filled plane, or with a warning of a field, did no better than predicting no change, and those with a gap of over 6 eV were about 1.2 eV off. The work and the dipole are unchecked. About a fifth of the library was added after this comparison: most of its magnets, ordered alloys and semimetals, every crystal of over 24 atoms, and those with Pr, Nd or a noble gas.", "properties": {"valence offset": {"bar": "missed, with a mean error in a change of 0.92 eV, against a bar of 0.35 and 1.76 for predicting no change", "least_change_taken_as_resolved": "0.95 eV"}, "conduction offset": {"bar": "missed, with a mean error in a change of 0.70 eV, against a bar of 0.35 and 1.42 for predicting no change", "least_change_taken_as_resolved": "0.95 eV"}}}, "known_limit": "Our DFT code often warns that a k-mesh, which is shifted off Γ, lacks the crystal's symmetry. For 107 bulk crystals with that warning, the HSE06 gaps were within 0.1 eV of VASP's. Its effect on the slabs is untested.", "warnings": ["Nothing tests how far the two crystals would react in time, or whether this interface could be grown. Other faces, endings or oxygen contents can give very different values."], "caution": "Some of these results are doubtful; see the notes after them.", "substrate": {"formula": "TiO2", "space_group": "I4_1/amd", "lattice_lengths_A": [3.785, 3.785, 9.516], "face": "(101)", "cells_in_the_ending": 1, "outer_planes_before_relaxing": "O, TiO at 0.8 Å, TiO at 1.5 Å, O at 2.3 Å", "on_the_relaxed_bare_face": "each element's outermost atom lies at a depth of 0.0 Å for O and 0.8 Å for Ti", "hse06_gap_eV": 3.59, "r2scan_rvv10_gap_without_spin_orbit_coupling_eV": 2.48, "spin_orbit_coupling_included": false, "bare_ionisation_energy_eV": 8.53, "bare_electron_affinity_eV": 4.94}, "film": {"formula": "InBr", "space_group": "Cmcm", "lattice_lengths_A": [4.499, 12.216, 4.54], "face": "(111)", "cells_in_the_ending": 1, "outer_planes_before_relaxing": "InBr, InBr at 0.8 Å", "on_the_relaxed_bare_face": "each element's outermost atom lies at a depth of 0.0 Å for In and 0.2 Å for Br", "note": "The lattice lengths are the unstrained crystal's, and the bare levels the strained film's.", "hse06_gap_eV": 1.31, "r2scan_rvv10_gap_without_spin_orbit_coupling_eV": 1.1, "spin_orbit_coupling_included": true, "bare_ionisation_energy_eV": 4.7, "bare_electron_affinity_eV": 3.39}, "fit": "2 cells of InBr(111) on 4 of TiO₂(101), with [11-2] along [010], in 77.5 Å² and 208 atoms; the film is strained by +0.9% and −4.7% in the plane and +1.7% along its normal", "values": {"valence_offset_eV": 3.31, "conduction_offset_eV": 1.02, "work_of_separation_J_per_m2": 0.51, "shortest_distance_across_A": 2.34, "interface_dipole_eV": -0.53, "alignment": "staggered (type II), with the lower conduction edge in TiO₂ and the higher valence edge in InBr"}, "standard_errors": {"valence_offset_eV": 0.2, "conduction_offset_eV": 0.2, "interface_dipole_eV": 0.2}, "definitions": {"valence_offset_eV": "The film's valence edge less the substrate's.", "conduction_offset_eV": "The film's conduction edge less the substrate's.", "work_of_separation_J_per_m2": "The energy to part the interface into two relaxed slabs, with the film still strained.", "shortest_distance_across_A": "The shortest distance between an atom of the substrate and one of the film.", "interface_dipole_eV": "How far joining raises the film's levels against the substrate's, from where a common vacuum level puts them.", "standard_errors": "Rough allowances for tied endings, a field in a slab, charge in r²SCAN's bands or a semimetal's gap on the k-mesh. They aren't statistical, and leave out the method's own error."}, "search": ["the learned potential PET-MAD, with D3's dispersion, relaxed 32 placings, and has a work of separation of 0.56 J/m² for this one", "TiO₂ ends, before relaxing and in one cell of its face, in O, TiO at 0.8 Å, TiO at 1.5 Å, O at 2.3 Å", "InBr ends, before relaxing and in one cell of its face, in InBr, InBr at 0.8 Å"], "other_endings": [], "bonding": "shortest distance across 2.34 Å (In–O, the film's atom first); contacts within 1.17 times their covalent radii and 0.7 Å of both atoms' shortest: In–O 3.9 per nm² at 2.34–2.43 Å, Br–Ti 2.6 per nm² at 2.81–2.84 Å", "structure": {"cell_A": [[-7.571, 0.0, 0.0], [0.0, -10.242, 0.0], [0.0, 0.0, 60.48]], "symbols": "O Ti O O Ti O O Ti O O Ti O O Ti O O Ti O O Ti O O Ti O O Ti O O Ti O O Ti O O Ti O O Ti O O Ti O O Ti O O Ti O O Ti O O Ti O O Ti O O Ti O O Ti O O Ti O O Ti O O Ti O O Ti O O Ti O O Ti O O Ti O O Ti O O Ti O O Ti O O Ti O O Ti O O Ti O O Ti O O Ti O O Ti O O Ti O O Ti O O Ti O O Ti O O Ti O O Ti O O Ti O O Ti O O Ti O O Ti O O Ti O In Br Br In In Br Br In In Br Br In In Br Br In In Br Br In In Br Br In In Br Br In In Br Br In In Br Br In In Br Br In In Br Br In In Br Br In In Br Br In In Br Br In In Br Br In In Br Br In", "substrate_atoms": 144, "positions_from_the_learned_potential_A": [[-5.68, -4.17, 7.86], [-5.68, -2.56, 8.72], [-3.79, -2.06, 8.5], [-5.68, -0.61, 9.27], [-3.79, -0.23, 9.29], [-5.68, -3.5, 10.23], [-3.79, -0.62, 11.32], [-5.67, -3.98, 12.12], [-3.79, -3.58, 12.25], [-5.68, -2.1, 12.8], [-3.79, -1.74, 12.95], [-5.68, -5.01, 13.68], [-3.79, -2.07, 14.85], [-3.79, -0.22, 15.59], [-3.79, -4.98, 15.73], [-5.68, -3.5, 16.32], [-3.79, -3.13, 16.47], [-3.79, -1.29, 17.2], [-3.79, -3.47, 18.37], [-3.79, -1.62, 19.1], [-5.68, -1.26, 19.25], [-5.68, -4.9, 19.84], [-3.79, -4.53, 19.98], [-3.79, -2.69, 20.72], [-3.79, -4.87, 21.89], [-3.79, -3.02, 22.62], [-5.68, -2.68, 22.77], [-3.78, -1.19, 23.34], [-5.68, -0.81, 23.4], [-3.82, -4.14, 24.25], [-5.74, -1.26, 25.31], [-3.81, -4.46, 26.17], [-5.71, -4.15, 26.32], [-3.84, -2.66, 26.96], [-5.73, -2.18, 26.81], [-5.68, -0.55, 27.67], [-1.9, -4.17, 7.86], [-1.9, -2.56, 8.72], [-0.0, -2.06, 8.5], [-1.9, -0.61, 9.27], [-0.01, -0.23, 9.29], [-1.89, -3.5, 10.23], [-0.0, -0.62, 11.32], [-1.89, -3.98, 12.12], [-7.57, -3.58, 12.25], [-1.89, -2.1, 12.8], [-0.0, -1.74, 12.95], [-1.89, -5.01, 13.68], [-0.0, -2.07, 14.85], [-0.0, -0.22, 15.59], [-0.0, -4.98, 15.73], [-1.89, -3.5, 16.32], [-0.0, -3.13, 16.47], [-0.0, -1.29, 17.2], [-0.0, -3.47, 18.37], [-0.0, -1.62, 19.1], [-1.89, -1.26, 19.25], [-1.89, -4.9, 19.84], [-0.0, -4.53, 19.98], [-0.0, -2.69, 20.72], [-0.0, -4.87, 21.89], [-0.0, -3.02, 22.62], [-1.9, -2.69, 22.8], [-0.01, -1.18, 23.32], [-1.89, -0.79, 23.45], [-0.0, -4.15, 24.27], [-1.89, -1.26, 25.4], [-0.04, -4.51, 26.22], [-1.92, -4.12, 26.3], [-0.02, -2.69, 27.06], [-1.91, -2.2, 26.95], [-1.83, -0.53, 27.77], [-3.79, -9.29, 7.86], [-3.79, -7.68, 8.72], [-1.89, -7.18, 8.5], [-3.79, -5.73, 9.27], [-1.9, -5.35, 9.29], [-3.79, -8.62, 10.23], [-1.89, -5.74, 11.32], [-3.78, -9.1, 12.12], [-1.89, -8.7, 12.25], [-3.79, -7.22, 12.8], [-1.89, -6.86, 12.95], [-3.79, -10.13, 13.68], [-1.89, -7.19, 14.85], [-1.89, -5.34, 15.59], [-1.89, -10.1, 15.73], [-3.79, -8.62, 16.32], [-1.89, -8.26, 16.47], [-1.89, -6.41, 17.2], [-1.89, -8.59, 18.37], [-1.89, -6.74, 19.1], [-3.79, -6.38, 19.25], [-3.79, -10.02, 19.84], [-1.89, -9.65, 19.98], [-1.89, -7.81, 20.72], [-1.89, -9.99, 21.89], [-1.89, -8.14, 22.62], [-3.78, -7.8, 22.77], [-1.88, -6.3, 23.31], [-3.78, -5.93, 23.4], [-1.89, -9.27, 24.27], [-3.71, -6.37, 25.32], [-1.86, -9.64, 26.24], [-3.75, -9.27, 26.33], [-1.87, -7.81, 27.07], [-3.73, -7.3, 26.82], [-3.81, -5.67, 27.69], [-0.0, -9.29, 7.86], [-0.0, -7.68, 8.72], [-5.68, -7.18, 8.5], [-0.0, -5.73, 9.27], [-5.69, -5.35, 9.29], [-0.0, -8.62, 10.23], [-5.68, -5.74, 11.32], [-7.57, -9.1, 12.12], [-5.68, -8.7, 12.25], [-0.0, -7.22, 12.8], [-5.68, -6.86, 12.95], [-0.0, -10.13, 13.68], [-5.68, -7.19, 14.85], [-5.68, -5.34, 15.59], [-5.68, -10.1, 15.73], [-0.0, -8.62, 16.32], [-5.68, -8.26, 16.47], [-5.68, -6.41, 17.2], [-5.68, -8.59, 18.37], [-5.68, -6.74, 19.1], [-0.0, -6.38, 19.25], [-0.0, -10.02, 19.84], [-5.68, -9.65, 19.98], [-5.68, -7.81, 20.72], [-5.68, -9.99, 21.89], [-5.68, -8.14, 22.62], [-7.57, -7.81, 22.79], [-5.68, -6.31, 23.35], [-0.0, -5.91, 23.44], [-5.64, -9.26, 24.25], [-0.02, -6.38, 25.38], [-5.66, -9.58, 26.16], [-7.55, -9.24, 26.29], [-5.62, -7.77, 26.94], [-7.55, -7.32, 26.93], [-0.03, -5.65, 27.75], [-7.2, -3.46, 52.62], [-1.27, -0.47, 52.4], [-1.3, -6.66, 51.78], [-6.64, -9.0, 51.61], [-5.91, -6.48, 49.56], [-7.42, -3.63, 49.48], [-7.5, -9.81, 48.74], [-1.43, -6.92, 48.6], [-4.57, -9.64, 46.37], [-6.08, -6.71, 46.2], [-6.18, -2.7, 45.58], [-0.12, -10.03, 45.4], [-7.09, -7.55, 43.23], [-4.81, -9.74, 43.06], [-1.13, -0.61, 42.43], [-6.42, -2.82, 42.26], [-5.82, -0.34, 40.08], [-7.32, -7.65, 39.92], [-7.43, -3.64, 39.29], [-1.36, -0.73, 39.11], [-0.76, -8.49, 36.94], [-6.05, -0.44, 36.77], [-6.16, -6.68, 36.15], [-0.09, -3.76, 35.97], [-6.82, -1.5, 33.58], [-0.9, -8.67, 33.71], [-4.74, -9.78, 33.1], [-6.41, -6.76, 32.82], [-1.64, -0.11, 30.19], [-6.53, -1.97, 30.57], [-7.09, -8.32, 29.62], [-4.78, -10.14, 29.7], [-3.41, -8.58, 52.62], [-5.05, -5.59, 52.4], [-5.09, -1.54, 51.78], [-2.85, -3.88, 51.61], [-2.13, -1.36, 49.56], [-3.64, -8.75, 49.48], [-3.71, -4.69, 48.74], [-5.22, -1.8, 48.6], [-0.79, -4.52, 46.37], [-2.29, -1.59, 46.2], [-2.4, -7.82, 45.58], [-3.9, -4.91, 45.4], [-3.3, -2.43, 43.23], [-1.02, -4.62, 43.06], [-4.91, -5.73, 42.43], [-2.63, -7.94, 42.26], [-2.03, -5.46, 40.08], [-3.54, -2.53, 39.92], [-3.64, -8.77, 39.29], [-5.15, -5.85, 39.11], [-4.55, -3.37, 36.94], [-2.27, -5.56, 36.77], [-2.37, -1.55, 36.15], [-3.88, -8.88, 35.97], [-3.2, -6.65, 33.62], [-4.7, -3.61, 33.68], [-1.08, -4.63, 33.3], [-2.46, -1.69, 32.98], [-4.6, -4.98, 29.75], [-2.9, -7.09, 30.63], [-2.29, -3.17, 29.62], [-0.22, -5.28, 30.15]], "relaxed_positions_A": [[-5.68, -4.17, 7.86], [-5.68, -2.56, 8.72], [-3.79, -2.06, 8.5], [-5.68, -0.61, 9.27], [-3.79, -0.23, 9.29], [-5.68, -3.5, 10.23], [-3.79, -0.62, 11.32], [-5.67, -3.98, 12.12], [-3.79, -3.58, 12.25], [-5.68, -2.1, 12.8], [-3.79, -1.74, 12.95], [-5.68, -5.01, 13.68], [-3.79, -2.07, 14.85], [-3.79, -0.22, 15.59], [-3.79, -4.98, 15.73], [-5.68, -3.5, 16.32], [-3.79, -3.13, 16.47], [-3.79, -1.29, 17.2], [-3.79, -3.47, 18.37], [-3.79, -1.62, 19.1], [-5.68, -1.26, 19.25], [-5.68, -4.9, 19.84], [-3.79, -4.53, 19.98], [-3.79, -2.69, 20.72], [-3.79, -4.87, 21.89], [-3.79, -3.02, 22.62], [-5.68, -2.66, 22.75], [-3.79, -1.19, 23.36], [-5.68, -0.8, 23.43], [-3.83, -4.13, 24.24], [-5.75, -1.23, 25.33], [-3.81, -4.44, 26.18], [-5.71, -4.11, 26.31], [-3.84, -2.63, 26.95], [-5.73, -2.15, 26.85], [-5.64, -0.5, 27.68], [-1.9, -4.17, 7.86], [-1.9, -2.56, 8.72], [-0.0, -2.06, 8.5], [-1.9, -0.61, 9.27], [-0.01, -0.23, 9.29], [-1.89, -3.5, 10.23], [-0.0, -0.62, 11.32], [-1.89, -3.98, 12.12], [-7.57, -3.58, 12.25], [-1.89, -2.1, 12.8], [0.0, -1.74, 12.95], [-1.89, -5.01, 13.68], [0.0, -2.07, 14.85], [0.0, -0.22, 15.59], [0.0, -4.98, 15.73], [-1.89, -3.5, 16.32], [0.0, -3.13, 16.47], [0.0, -1.29, 17.2], [0.0, -3.47, 18.37], [0.0, -1.62, 19.1], [-1.89, -1.26, 19.25], [-1.89, -4.9, 19.84], [0.0, -4.53, 19.98], [0.0, -2.69, 20.72], [0.0, -4.87, 21.89], [0.0, -3.02, 22.62], [-1.9, -2.67, 22.78], [-0.01, -1.18, 23.33], [-1.89, -0.78, 23.48], [-0.0, -4.13, 24.25], [-1.89, -1.23, 25.42], [-0.04, -4.49, 26.23], [-1.92, -4.09, 26.3], [-0.03, -2.66, 27.06], [-1.91, -2.17, 26.99], [-1.84, -0.48, 27.78], [-3.79, -9.29, 7.86], [-3.79, -7.68, 8.72], [-1.89, -7.18, 8.5], [-3.79, -5.73, 9.27], [-1.9, -5.35, 9.29], [-3.79, -8.62, 10.23], [-1.89, -5.74, 11.32], [-3.78, -9.1, 12.12], [-1.89, -8.7, 12.25], [-3.79, -7.22, 12.8], [-1.89, -6.86, 12.95], [-3.79, -10.13, 13.68], [-1.89, -7.19, 14.85], [-1.89, -5.34, 15.59], [-1.89, -10.1, 15.73], [-3.79, -8.62, 16.32], [-1.89, -8.26, 16.47], [-1.89, -6.41, 17.2], [-1.89, -8.59, 18.37], [-1.89, -6.74, 19.1], [-3.79, -6.38, 19.25], [-3.79, -10.02, 19.84], [-1.89, -9.65, 19.98], [-1.89, -7.81, 20.72], [-1.89, -9.99, 21.89], [-1.89, -8.14, 22.62], [-3.78, -7.78, 22.75], [-1.89, -6.3, 23.32], [-3.78, -5.92, 23.43], [-1.89, -9.25, 24.26], [-3.7, -6.35, 25.34], [-1.86, -9.61, 26.24], [-3.75, -9.23, 26.33], [-1.87, -7.78, 27.08], [-3.73, -7.27, 26.86], [-3.84, -5.62, 27.7], [-0.0, -9.29, 7.86], [-0.0, -7.68, 8.72], [-5.68, -7.18, 8.5], [-0.0, -5.73, 9.27], [-5.69, -5.35, 9.29], [-0.0, -8.62, 10.23], [-5.68, -5.74, 11.32], [-7.57, -9.1, 12.12], [-5.68, -8.7, 12.25], [0.0, -7.22, 12.8], [-5.68, -6.86, 12.95], [0.0, -10.13, 13.68], [-5.68, -7.19, 14.85], [-5.68, -5.34, 15.59], [-5.68, -10.1, 15.73], [0.0, -8.62, 16.32], [-5.68, -8.26, 16.47], [-5.68, -6.41, 17.2], [-5.68, -8.59, 18.37], [-5.68, -6.74, 19.1], [0.0, -6.38, 19.25], [0.0, -10.02, 19.84], [-5.68, -9.65, 19.98], [-5.68, -7.81, 20.72], [-5.68, -9.99, 21.89], [-5.68, -8.14, 22.62], [-7.56, -7.79, 22.77], [-5.67, -6.31, 23.36], [0.0, -5.91, 23.47], [-5.64, -9.25, 24.24], [-0.02, -6.35, 25.4], [-5.66, -9.56, 26.17], [-7.55, -9.21, 26.28], [-5.62, -7.75, 26.93], [-7.55, -7.29, 26.97], [-0.04, -5.61, 27.75], [-7.22, -3.43, 52.58], [-1.29, -0.44, 52.36], [-1.32, -6.63, 51.73], [-6.66, -8.97, 51.57], [-5.93, -6.45, 49.52], [-7.44, -3.6, 49.43], [-7.52, -9.78, 48.7], [-1.45, -6.89, 48.56], [-4.59, -9.61, 46.33], [-6.1, -6.68, 46.16], [-6.2, -2.67, 45.54], [-0.14, -10.0, 45.36], [-7.11, -7.52, 43.19], [-4.83, -9.71, 43.02], [-1.15, -0.58, 42.39], [-6.44, -2.79, 42.21], [-5.84, -0.31, 40.04], [-7.34, -7.62, 39.87], [-7.45, -3.62, 39.25], [-1.38, -0.7, 39.07], [-0.78, -8.46, 36.9], [-6.07, -0.41, 36.73], [-6.18, -6.65, 36.11], [-0.11, -3.73, 35.93], [-6.84, -1.51, 33.57], [-0.9, -8.68, 33.65], [-4.75, -9.79, 33.07], [-6.34, -6.82, 32.84], [-1.61, -0.06, 30.23], [-6.51, -1.98, 30.51], [-7.07, -8.27, 29.59], [-4.74, -10.12, 29.75], [-3.43, -8.55, 52.58], [-5.07, -5.56, 52.36], [-5.11, -1.51, 51.73], [-2.87, -3.85, 51.57], [-2.15, -1.33, 49.52], [-3.66, -8.72, 49.43], [-3.73, -4.66, 48.7], [-5.24, -1.77, 48.56], [-0.81, -4.49, 46.33], [-2.31, -1.56, 46.16], [-2.42, -7.8, 45.54], [-3.92, -4.88, 45.36], [-3.32, -2.4, 43.19], [-1.04, -4.59, 43.02], [-4.93, -5.71, 42.39], [-2.65, -7.91, 42.21], [-2.05, -5.43, 40.04], [-3.56, -2.5, 39.87], [-3.66, -8.74, 39.25], [-5.17, -5.82, 39.07], [-4.57, -3.34, 36.9], [-2.29, -5.53, 36.73], [-2.39, -1.53, 36.11], [-3.9, -8.85, 35.93], [-3.16, -6.63, 33.65], [-4.69, -3.61, 33.61], [-1.05, -4.66, 33.24], [-2.48, -1.69, 32.98], [-4.63, -4.98, 29.83], [-2.89, -7.12, 30.55], [-2.33, -3.11, 29.6], [-0.25, -5.23, 30.14]], "largest_force_eV_per_A": 0.03}, "notes_on_the_results": {"warnings": ["The slab of TiO₂ carries a field, by which its levels are put 0.18 eV lower at the interface than in its middle. The values are less sure for that.", "In r²SCAN's narrower gaps the two crystals' bands overlap, so charge that passes between them may make the offsets too small.", "The joined cell has rearranged, moving an atom of In in InBr by 1.6 Å, and another search could end elsewhere."]}, "run_times": ["structure search with the learned potential PET-MAD and D3 (208 atoms): 525 s on 16 vCPUs (AMD EPYC).", "r²SCAN+rVV10 potentials and edges of a bulk crystal in our DFT code, 2 runs (4 to 6 atoms): 7 s each on 16 vCPUs (AMD EPYC, Intel Xeon).", "HSE06 band edges of a bulk crystal in our DFT code, 2 runs (4 to 6 atoms): 8 s each on 16 vCPUs (AMD EPYC).", "r²SCAN+rVV10 relaxation of a slab in our DFT code, 3 runs (64 to 208 atoms): 31 to 403 s each on 16 vCPUs (Intel Xeon).", "r²SCAN+rVV10 single point of a slab in our DFT code, 3 runs (64 to 208 atoms): 56 to 363 s each on 16 vCPUs (Intel Xeon)."]}